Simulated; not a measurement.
{"material": "amorphous Al₄₁Mg₃₇Si₂₂ oxide", "family": "silicate, aluminate and oxynitride glasses", "design": {"Al": 41, "Mg": 37, "Sr": 0, "La": 0, "Y": 0, "Sc": 0, "Ta": 0, "Ti": 0, "nitrogen": 0}, "nominal_atomic_percent": {"Al": 16.91, "Mg": 15.26, "Si": 9.07, "O": 58.76}, "method": "One small cell of this glass, which a learned potential quenched from the melt. r²SCAN in the DFT code relaxed the atoms without spin, in a cell whose volume the potential had set, and HSE06 was run on the result. A gap lies between a cell's highest filled and lowest empty levels at Γ, so tail and defect states count. The formation energy is from the elements' crystals and O₂ and N₂ molecules, with no correction. The quench is many orders of magnitude faster than any real melt's, and the glass has no hydrogen or pores, so a deposited film may be denser or lighter. This composition may crystallise or unmix when it is really melted.", "check_against_measurements": "None of these values has been checked against measurements.", "atoms_in_the_cell": {"Al": 14, "Mg": 12, "O": 47, "Si": 7}, "shows_crystalline_order": false, "formation_energy_ev_per_atom": -2.98, "r2scan_gap_ev": 3.573, "hse06_gap_ev": 4.644, "relaxation": {"converged": true, "steps": 6, "energy_change_ev": -0.089, "largest_force_left_ev_per_angstrom": 0.013}, "structure_from_the_learned_potential": {"cubic_cell_side_angstrom": 9.92, "positions_angstrom": {"Al": [[0.832, 1.428, 0.081], [6.116, 8.13, 9.236], [8.975, 6.659, 8.824], [6.429, 5.159, 9.58], [9.346, 4.496, 1.007], [4.95, 2.28, 2.794], [0.239, 3.384, 4.001], [2.509, 5.402, 3.14], [5.507, 5.114, 2.509], [7.622, 4.066, 3.878], [2.553, 2.402, 4.866], [7.992, 1.841, 6.054], [4.664, 2.767, 9.423], [2.711, 1.805, 7.594]], "Mg": [[8.738, 9.329, 1.34], [7.852, 8.543, 6.642], [5.473, 4.167, 6.535], [2.424, 3.416, 1.117], [0.374, 6.811, 5.3], [0.311, 9.64, 7.318], [0.68, 7.135, 1.945], [1.961, 4.478, 7.86], [9.388, 0.478, 4.041], [3.498, 6.757, 0.49], [4.863, 7.106, 4.676], [8.188, 2.415, 9.34]], "O": [[4.377, 2.964, 1.249], [8.716, 0.27, 6.032], [4.161, 2.54, 4.29], [0.922, 1.781, 4.385], [9.34, 5.434, 7.619], [2.495, 6.297, 7.652], [5.372, 5.805, 0.919], [4.939, 6.098, 6.413], [2.816, 9.413, 3.712], [7.803, 4.202, 0.19], [7.331, 4.48, 5.78], [9.786, 6.108, 0.368], [1.382, 6.573, 3.7], [9.894, 4.576, 5.363], [9.13, 0.805, 0.075], [8.328, 7.407, 5.041], [3.71, 8.188, 5.991], [0.481, 3.178, 0.425], [4.484, 7.553, 8.714], [6.21, 8.169, 3.516], [2.067, 1.023, 1.341], [0.453, 9.33, 2.545], [6.373, 9.316, 7.896], [5.443, 4.148, 8.527], [2.893, 3.14, 9.022], [6.213, 3.54, 2.957], [8.589, 7.489, 2.313], [7.759, 0.178, 2.849], [2.45, 8.237, 1.323], [8.393, 2.533, 4.483], [9.189, 8.172, 8.034], [1.37, 0.972, 8.368], [7.149, 6.692, 8.96], [1.136, 8.645, 5.77], [8.747, 2.898, 7.305], [4.29, 1.239, 8.213], [6.35, 1.761, 9.275], [2.411, 5.388, 1.374], [9.112, 4.224, 2.763], [6.927, 5.774, 3.477], [2.794, 0.78, 6.006], [1.946, 3.789, 3.535], [2.504, 3.209, 6.48], [4.205, 5.733, 3.502], [5.146, 0.58, 2.527], [6.319, 1.76, 6.591], [6.473, 8.839, 0.891]], "Si": [[2.047, 9.537, 2.223], [8.792, 4.373, 6.555], [5.873, 0.961, 7.935], [7.652, 7.247, 3.57], [6.339, 9.483, 2.42], [2.565, 9.247, 5.327], [3.871, 7.003, 7.254]]}}, "structure_relaxed_by_dft": {"cubic_cell_side_angstrom": 9.92, "positions_angstrom": {"Al": [[0.837, 1.42, 0.077], [6.117, 8.128, 9.234], [8.979, 6.655, 8.829], [6.429, 5.167, 9.624], [9.349, 4.506, 1.013], [4.947, 2.25, 2.761], [0.24, 3.372, 4.008], [2.48, 5.39, 3.137], [5.491, 5.101, 2.537], [7.621, 4.053, 3.874], [2.542, 2.395, 4.838], [8.005, 1.83, 6.054], [4.65, 2.771, 9.416], [2.703, 1.816, 7.577]], "Mg": [[8.73, 9.328, 1.343], [7.863, 8.552, 6.638], [5.551, 4.289, 6.598], [2.417, 3.419, 1.109], [0.373, 6.805, 5.302], [0.33, 9.639, 7.318], [0.669, 7.162, 1.979], [1.992, 4.489, 7.824], [9.403, 0.427, 4.041], [3.505, 6.762, 0.541], [4.806, 7.14, 4.635], [8.199, 2.397, 9.375]], "O": [[4.37, 2.974, 1.241], [8.735, 0.265, 6.03], [4.143, 2.458, 4.241], [0.905, 1.758, 4.375], [9.361, 5.409, 7.652], [2.52, 6.302, 7.571], [5.377, 5.828, 0.957], [4.998, 6.183, 6.403], [2.798, 9.409, 3.715], [7.799, 4.197, 0.213], [7.36, 4.489, 5.801], [9.773, 6.131, 0.388], [1.369, 6.566, 3.705], [9.919, 4.584, 5.377], [9.144, 0.778, 0.069], [8.312, 7.429, 5.037], [3.71, 8.218, 5.985], [0.463, 3.168, 0.433], [4.477, 7.56, 8.723], [6.187, 8.162, 3.501], [2.055, 1.027, 1.356], [0.451, 9.292, 2.533], [6.381, 9.316, 7.895], [5.444, 4.175, 8.553], [2.886, 3.148, 9.009], [6.213, 3.519, 2.949], [8.56, 7.48, 2.32], [7.748, 0.184, 2.847], [2.463, 8.233, 1.344], [8.394, 2.54, 4.49], [9.197, 8.163, 8.027], [1.367, 0.986, 8.365], [7.146, 6.685, 8.96], [1.129, 8.634, 5.768], [8.757, 2.886, 7.308], [4.298, 1.272, 8.196], [6.354, 1.76, 9.274], [2.406, 5.382, 1.376], [9.118, 4.234, 2.774], [6.915, 5.759, 3.508], [2.767, 0.785, 6.008], [1.937, 3.774, 3.527], [2.491, 3.212, 6.453], [4.176, 5.719, 3.51], [5.128, 0.551, 2.458], [6.339, 1.735, 6.585], [6.506, 8.835, 0.877]], "Si": [[2.04, 9.534, 2.219], [8.823, 4.359, 6.564], [5.876, 0.97, 7.935], [7.631, 7.237, 3.574], [6.336, 9.474, 2.403], [2.544, 9.263, 5.327], [3.89, 7.04, 7.243]]}}, "run_times": ["a learned potential's quench at 7 K/ps in LAMMPS, 4 melts to a run, 4 runs (400 to 403 atoms): 4,160 to 4,257 s each on 4 vCPUs (AMD EPYC).", "a learned potential's quench of 6 small cells in LAMMPS (80 atoms): 305 s on 4 vCPUs (AMD EPYC).", "r²SCAN relaxation, 6 runs (78 to 82 atoms): 10 to 39 s each on 16 vCPUs (AMD EPYC, Intel Xeon).", "r²SCAN single point, 6 runs (78 to 82 atoms): 6 to 11 s each on 16 vCPUs (AMD EPYC, Intel Xeon).", "HSE06 single point, 6 runs (78 to 82 atoms): 19 to 22 s each on 16 vCPUs (AMD EPYC)."]}